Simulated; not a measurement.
{"series": "Pairs of La on a site of Hf with a defect on a site of O in polar Hf0.5Zr0.5O2 with its cations ordered, at the charge -2", "what_changes": "the partner", "about": "These values are gathered from the members' own records, and the series may have further members that aren't given here. A pair of members is compared in the methods that have both. The methods disagree on it if two put it in opposite orders, each by more than any stated margin, and it's otherwise too close to tell if one is within that margin. Signs are counted likewise. A percentage is null where the mean size is within the margin. Agreement between methods doesn't show that they're right.", "quantities": [{"quantity": "the relaxation volume with the Fermi level tied to the valence band's edge, in Å³", "methods_and_checks": ["Plane-wave PAW DFT, from supercells' stresses, with each method on its own lattice. Against measurements, and as a share of their mean size, HSE06 missed the volumes of 12 dopants in Si, Ge, GaAs and diamond by 20% on average, the pressure shifts of 16 levels in Si, Ge, GaAs and InP by 19%, and the traceless dipoles of 6 defects in Si and diamond by 26%, with every clear sign right. Most of those levels' shifts are largely the band's own. No other host was checked, and so no oxide or nitride."], "members": [{"member": "F on a site of O", "HSE06": 18.4, "DD-r²SCAN": 18.3, "r²SCAN": 18.6}, {"member": "N on a site of O", "note": "In the search this pair lay above its separated parts at every Fermi level, so it isn't bound, and would last only while they can't move.", "HSE06": 18.2, "DD-r²SCAN": 18.7, "r²SCAN": 18.7}], "agreement": {"margin": 0.7, "all methods": {"on_each_member's_sign": {"agree": 2, "disagree": 0}, "on_each_pair's_order": {"agree": 0, "disagree": 0, "too_close_to_tell": 1}}, "DD-r²SCAN against HSE06": {"on_each_member's_sign": {"agree": 2, "disagree": 0}, "on_each_pair's_order": {"agree": 0, "disagree": 0, "too_close_to_tell": 1}, "mean_difference": 0.2, "mean_absolute_difference_as_percent_of_the_mean_size": 1.6, "mean_absolute_difference_in_changes_between_members_as_percent_of_their_mean_size": null}, "r²SCAN against HSE06": {"on_each_member's_sign": {"agree": 2, "disagree": 0}, "on_each_pair's_order": {"agree": 0, "disagree": 0, "too_close_to_tell": 1}, "mean_difference": 0.35, "mean_absolute_difference_as_percent_of_the_mean_size": 1.9, "mean_absolute_difference_in_changes_between_members_as_percent_of_their_mean_size": null}}}]}